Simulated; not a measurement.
{"material": "Pm-3m VRh₃(100) on Cmc2₁ Bi₂GeO₅(100)", "family": "metals on semiconductors and insulators", "design": {"substrate": "Bi2GeO5", "film": "VRh3", "fit": 1}, "method": "One abrupt interface between two stoichiometric slabs in vacuum, at 0 K, with the film strained to the substrate. Indices are on the axes of each space group's standard setting. Each crystal was relaxed beforehand in r²SCAN+rVV10 in VASP. The learned potential PET-MAD ranked its faces and endings, and with D3 chose the arrangement, and but for magnetic metals and some other magnets set the film's thinning and inner displacements and each slab's far face, which DFT holds as they are. r²SCAN+rVV10 in our DFT code (PAW, 480 eV, dipole correction) relaxed up to 6 Å on each side of the interface, and the same atoms of each slab alone, for up to three pairs of endings. The values are those of the pair with the highest work of separation less the cost of its two cuts, which is the potential's less what the bare slabs gain in DFT. Band edges are those of the unstrained bulk crystals in HSE06, plus any spin–orbit shift, lined up by the atoms' potentials in each slab's middle, and followed to the interface along any field there. The spin–orbit shifts of Bi₂GeO₅ are HSE06's own, on that build. They're how far the whole zone's edges move, against the mean potential, when the coupling is turned on.", "check_against_measurements": {"summary": "The barriers were compared with published measurements on 249 pairs, whatever face was measured and with a pair's two barriers related by its measured gap, and were 0.45 eV off for electrons and 0.53 for holes (root mean square), with the largest misses on wide gaps. Their differences between two substrates under one metal beat predicting none, though for electrons only narrowly without the gaps of over 5 eV, but those between two metals on one substrate didn't: they were 0.44 eV off against 0.38, though 70% of those measured at 0.2 eV or more had the right sign. The works were compared with those of 62 pairs, mostly from liquid drops on ceramics or glass and then raised by 28% (the median by which the solid metals' calculated surface energies exceed their liquids' measured surface tensions), and were 0.76 J/m² too high on average, most of all on nitrides, SiC and diamond, and their differences were worse than predicting none (1.04 against 0.54 J/m²). The dipole is unchecked. Where two metals' barriers were calculated to differ by 0.65 eV or more, the measured difference was typically a third of that, so a ranking of metals is the calculation's, and may not hold in real contacts. The 25 electron barriers that were calculated at 0.6 eV or less, with 1.5 eV or more for holes, were 0.5 eV too low on average. About a fifth of the library was added after this comparison: most of its magnets, ordered alloys and semimetals, every crystal of over 24 atoms, and those with Pr, Nd or a noble gas. Eleven electron barriers with those metals, seven of them Cr's, were then 0.77 eV off, or 0.43 without Cr on BN, which was 2.2 eV too low. Three more were stopped unfinished.", "properties": {"electron barrier": {"bar": "missed, with an error in a change of substrate of 0.63 eV, against a bar of 0.40 and 1.31 for predicting no change", "least_change_taken_as_resolved": "0.65 eV"}, "hole barrier": {"bar": "missed, with an error in a change of substrate of 0.80 eV, against a bar of 0.40 and 1.71 for predicting no change", "least_change_taken_as_resolved": "0.8 eV"}}, "failed": {"a barrier's change between two metals on one substrate": "an error of 0.44 eV, against a bar of 0.40 and 0.38 for predicting no change", "work of separation": "an error in a change of 1.04 J/m², against a bar of 0.45 and 0.54 for predicting no change"}}, "known_limit": "Against measurements of liquid metals on crystals with a gap, this method's works of separation did worse than predicting no change. They are those of ideal, clean faces, and can be many times the measured ones, above all on diamond, SiC and nitrides. Our DFT code often warns that a k-mesh, which is shifted off Γ, lacks the crystal's symmetry. For 107 bulk crystals with that warning, the HSE06 gaps were within 0.1 eV of VASP's. Its effect on the slabs is untested.", "warnings": ["Nothing tests how far the two crystals would react in time, or whether this interface could be grown. Other faces, endings or oxygen contents can give very different values."], "caution": "Some of these results are doubtful; see the notes after them.", "substrate": {"formula": "Bi2GeO5", "space_group": "Cmc2_1", "lattice_lengths_A": [15.671, 5.484, 5.356], "face": "(100)", "cells_in_the_ending": 1, "outer_planes_before_relaxing": "O₂, Bi₂ at 1.3 Å, O₂ at 2.4 Å (the cut goes through a plane of O₄, and leaves it partly filled, with O₂)", "on_the_relaxed_bare_face": "each element's outermost atom lies at a depth of 0.0 Å for O, 0.9 Å for Bi and 3.5 Å for Ge", "hse06_gap_eV": 3.43, "r2scan_rvv10_gap_without_spin_orbit_coupling_eV": 2.92, "spin_orbit_coupling_included": true, "bare_ionisation_energy_eV": 8.15, "bare_electron_affinity_eV": 4.72}, "film": {"formula": "VRh3", "space_group": "Pm-3m", "lattice_lengths_A": [3.769, 3.769, 3.769], "face": "(100)", "cells_in_the_ending": 1, "outer_planes_before_relaxing": "VRh, Rh₂ at 1.9 Å", "on_the_relaxed_bare_face": "each element's outermost atom lies at a depth of 0.0 Å for Rh and 0.3 Å for V", "note": "The lattice lengths are the unstrained crystal's, and the bare levels the strained film's.", "bare_work_function_eV": 4.96}, "fit": "2 cells of VRh₃(100) on 1 of Bi₂GeO₅(100), with [01-1] along [001], in 29.4 Å² and 80 atoms; the film is strained by +2.9% and +0.5% in the plane and −1.4% along its normal", "values": {"electron_barrier_eV": 0.65, "hole_barrier_eV": 2.79, "work_of_separation_J_per_m2": 3.37, "shortest_distance_across_A": 1.86, "interface_dipole_eV": -0.41}, "standard_errors": {}, "definitions": {"electron_barrier_eV": "The substrate's conduction edge less the Fermi level.", "hole_barrier_eV": "The Fermi level less the substrate's valence edge.", "work_of_separation_J_per_m2": "The energy to part the interface into two relaxed slabs, with the film still strained.", "shortest_distance_across_A": "The shortest distance between an atom of the substrate and one of the film.", "interface_dipole_eV": "How far joining raises the film's levels against the substrate's, from where a common vacuum level puts them."}, "search": ["the learned potential PET-MAD, with D3's dispersion, relaxed 32 placings of 2 pairs of endings, and has a work of separation of 3.44 J/m² for this one", "Bi₂GeO₅ ends, before relaxing and in one cell of its face, in O₂, Bi₂ at 1.3 Å, O₂ at 2.4 Å (the cut goes through a plane of O₄, and leaves it partly filled, with O₂)", "VRh₃ ends, before relaxing and in one cell of its face, in VRh, Rh₂ at 1.9 Å"], "other_endings": [], "bonding": "shortest distance across 1.86 Å (V–O, the film's atom first); contacts within 1.17 times their covalent radii and 0.7 Å of both atoms' shortest: V–O 13.6 per nm² at 1.86–1.93 Å, Rh–Bi 10.2 per nm² at 2.60–3.05 Å", "structure": {"cell_A": [[5.356, 0.0, 0.0], [0.0, 5.484, 0.0], [0.0, 0.0, 50.4]], "symbols": "O O Bi Bi O O Ge Ge O O O O Bi Bi O O O O Bi Bi O O Ge Ge O O O O Bi Bi O O O O Bi Bi O O Ge Ge O O O O Bi Bi O O Rh Rh V Rh Rh Rh V Rh Rh Rh V Rh Rh Rh V Rh Rh Rh V Rh Rh Rh V Rh Rh Rh V Rh Rh Rh V Rh", "substrate_atoms": 48, "positions_from_the_learned_potential_A": [[1.81, 4.87, 6.55], [4.49, 0.64, 6.56], [5.33, 4.47, 7.44], [2.65, 1.03, 7.45], [3.41, 5.01, 8.93], [0.73, 0.48, 8.94], [0.23, 1.7, 10.05], [2.9, 3.8, 10.05], [3.95, 2.35, 9.77], [1.27, 3.14, 9.76], [0.36, 1.16, 11.7], [3.04, 4.34, 11.7], [2.69, 1.23, 12.7], [0.02, 4.26, 12.7], [4.14, 0.05, 13.97], [1.46, 5.43, 13.97], [1.46, 2.69, 14.0], [4.14, 2.79, 14.0], [0.02, 1.52, 15.27], [2.69, 3.97, 15.27], [3.13, 1.81, 16.38], [0.45, 3.68, 16.38], [0.17, 4.46, 17.9], [2.84, 1.03, 17.9], [3.81, 4.99, 17.9], [1.13, 0.49, 17.9], [0.45, 3.68, 19.42], [3.13, 1.81, 19.42], [2.69, 3.97, 20.53], [0.02, 1.52, 20.53], [4.14, 2.79, 21.8], [1.46, 2.69, 21.8], [1.46, 5.43, 21.83], [4.14, 0.05, 21.83], [0.02, 4.26, 23.1], [2.69, 1.23, 23.1], [3.16, 4.59, 24.32], [0.52, 0.93, 24.24], [0.17, 1.71, 25.73], [2.86, 3.7, 25.76], [3.82, 2.2, 25.64], [1.12, 3.25, 25.82], [0.45, 0.93, 27.25], [3.2, 4.35, 27.36], [2.59, 2.21, 28.8], [5.33, 4.48, 28.2], [4.52, 0.28, 29.73], [1.8, 0.18, 29.87], [2.13, 1.63, 43.85], [4.81, 1.64, 43.85], [0.79, 3.01, 42.21], [0.79, 0.26, 42.1], [2.13, 1.64, 40.25], [4.8, 1.64, 40.25], [0.79, 3.01, 38.44], [0.79, 0.27, 38.44], [2.13, 1.64, 36.58], [4.8, 1.64, 36.58], [0.76, 2.99, 34.81], [0.81, 0.23, 34.75], [2.14, 1.57, 32.91], [4.82, 1.63, 33.02], [0.45, 1.02, 30.88], [0.91, 3.21, 30.73], [4.81, 4.38, 43.85], [2.13, 4.38, 43.85], [3.47, 0.27, 42.21], [3.46, 3.01, 42.1], [4.8, 4.38, 40.25], [2.12, 4.38, 40.25], [3.47, 0.27, 38.44], [3.47, 3.01, 38.44], [4.8, 4.38, 36.58], [2.13, 4.38, 36.58], [3.47, 0.25, 34.68], [3.45, 3.05, 34.73], [4.85, 4.44, 32.85], [2.11, 4.36, 32.9], [3.21, 0.11, 31.11], [3.56, 2.94, 31.11]], "relaxed_positions_A": [[1.81, 4.87, 6.55], [4.49, 0.64, 6.56], [5.33, 4.47, 7.44], [2.65, 1.03, 7.45], [3.41, 5.01, 8.93], [0.73, 0.48, 8.94], [0.23, 1.7, 10.05], [2.9, 3.8, 10.05], [3.95, 2.35, 9.77], [1.27, 3.14, 9.76], [0.36, 1.16, 11.7], [3.04, 4.34, 11.7], [2.69, 1.23, 12.7], [0.02, 4.26, 12.7], [4.14, 0.05, 13.97], [1.46, 5.43, 13.97], [1.46, 2.69, 14.0], [4.14, 2.79, 14.0], [0.02, 1.52, 15.27], [2.69, 3.97, 15.27], [3.13, 1.81, 16.38], [0.45, 3.68, 16.38], [0.17, 4.46, 17.9], [2.84, 1.03, 17.9], [3.81, 4.99, 17.9], [1.13, 0.49, 17.9], [0.45, 3.68, 19.42], [3.13, 1.81, 19.42], [2.69, 3.97, 20.53], [0.02, 1.52, 20.53], [4.14, 2.79, 21.8], [1.46, 2.69, 21.8], [1.46, 5.43, 21.83], [4.14, 0.05, 21.83], [0.02, 4.26, 23.1], [2.69, 1.23, 23.1], [3.15, 4.59, 24.29], [0.5, 0.94, 24.21], [0.17, 1.71, 25.72], [2.86, 3.72, 25.75], [3.82, 2.22, 25.62], [1.12, 3.25, 25.78], [0.44, 0.95, 27.23], [3.17, 4.39, 27.33], [2.56, 2.27, 28.82], [5.3, 4.5, 28.18], [4.49, 0.31, 29.7], [1.8, 0.22, 29.81], [2.12, 1.63, 43.87], [4.8, 1.63, 43.87], [0.78, 3.01, 42.23], [0.78, 0.26, 42.13], [2.12, 1.63, 40.27], [4.79, 1.63, 40.27], [0.78, 3.0, 38.47], [0.78, 0.26, 38.47], [2.12, 1.63, 36.61], [4.79, 1.63, 36.61], [0.74, 2.98, 34.8], [0.8, 0.24, 34.76], [2.14, 1.57, 32.89], [4.82, 1.62, 32.99], [0.43, 1.02, 30.85], [0.84, 3.16, 30.77], [4.8, 4.37, 43.87], [2.12, 4.37, 43.87], [3.46, 0.26, 42.23], [3.46, 3.0, 42.13], [4.79, 4.37, 40.27], [2.11, 4.37, 40.27], [3.46, 0.26, 38.47], [3.46, 3.0, 38.47], [4.79, 4.37, 36.61], [2.12, 4.37, 36.61], [3.47, 0.25, 34.67], [3.45, 3.04, 34.74], [4.84, 4.43, 32.9], [2.1, 4.37, 32.93], [3.16, 0.03, 31.07], [3.52, 3.01, 31.12]], "largest_force_eV_per_A": 0.063}, "notes_on_the_results": {"warnings": ["Bi₂GeO₅'s bare levels, and so the dipole, are those of its partly filled plane, and may be far from a real surface's. So may the line-up, where the crystals hardly bond.", "The joined cell has rearranged, moving an atom of Rh in VRh₃ by 2.6 Å, and another search could end elsewhere.", "The crystals have begun to react or mix, and the values include that. These atoms have lost at least half of their shortest bonds to their own crystal, and are bonded to the other: 1 O of Bi₂GeO₅ (from Bi to V).", "The comparison with measurements had no search of the whole zone, and took every spin–orbit shift from r²SCAN, so it doesn't test how the edges of Bi₂GeO₅ are found here."]}, "run_times": ["structure search with the learned potential PET-MAD and D3 (80 atoms): 258 s on 16 vCPUs (AMD EPYC).", "r²SCAN+rVV10 potentials and edges of a bulk crystal in our DFT code (16 atoms): 19 s on 16 vCPUs (AMD EPYC).", "HSE06 band edges of a bulk crystal in our DFT code (16 atoms): 34 s on 16 vCPUs (Intel Xeon).", "r²SCAN+rVV10 relaxation of a slab in our DFT code, 3 runs (32 to 80 atoms): 69 to 263 s each on 16 vCPUs (AMD EPYC, Intel Xeon).", "r²SCAN+rVV10 single point of a slab in our DFT code, 3 runs (32 to 80 atoms): 28 to 146 s each on 16 vCPUs (AMD EPYC).", "HSE06 band edges of Bi₂GeO₅, at listed points and over the zone, in our DFT code (16 atoms): 24 s on 16 vCPUs (Intel Xeon).", "HSE06 band edges of Bi₂GeO₅ over the zone, without and with spin–orbit coupling, each started from r²SCAN, in our DFT code (16 atoms): 368 s on 16 vCPUs (Intel Xeon)."]}